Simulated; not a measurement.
{"material": "Pnma CaH₂(011) on F-43m AlAs(110)", "family": "junctions of semiconductors and insulators", "design": {"substrate": "AlAs", "film": "CaH2", "fit": 1}, "method": "One abrupt interface between two stoichiometric slabs in vacuum, at 0 K, with the film strained to the substrate. Indices are on the axes of each space group's standard setting. Each crystal was relaxed beforehand in r²SCAN+rVV10 in VASP. The learned potential PET-MAD ranked its faces and endings, and with D3 chose the arrangement, and but for magnetic metals and some other magnets set the film's thinning and inner displacements and each slab's far face, which DFT holds as they are. r²SCAN+rVV10 in our DFT code (PAW, 480 eV, dipole correction) relaxed up to 6 Å on each side of the interface, and the same atoms of each slab alone, for up to three pairs of endings. The values are those of the pair with the highest work of separation less the cost of its two cuts, which is the potential's less what the bare slabs gain in DFT. Band edges are those of the unstrained bulk crystals in HSE06, plus any spin–orbit shift from r²SCAN in VASP, lined up by the atoms' potentials in each slab's middle, and followed to the interface along any field there.", "check_against_measurements": {"summary": "The valence offsets were compared with published measurements on 103 pairs, whatever face was measured, and the conduction offsets on 40, many of them derived from measured gaps. They were 0.91 and 0.93 eV off (root mean square). Half of the valence offsets were within 0.38 eV, but 19 missed by over 1 eV, and the worst by 3.9 eV. Sorted afterwards, those with a face that is said to be made neutral by a partly filled plane, or with a warning of a field, did no better than predicting no change, and those with a gap of over 6 eV were about 1.2 eV off. The work and the dipole are unchecked. About a fifth of the library was added after this comparison: most of its magnets, ordered alloys and semimetals, every crystal of over 24 atoms, and those with Pr, Nd or a noble gas.", "properties": {"valence offset": {"bar": "missed, with a mean error in a change of 0.92 eV, against a bar of 0.35 and 1.76 for predicting no change", "least_change_taken_as_resolved": "0.95 eV"}, "conduction offset": {"bar": "missed, with a mean error in a change of 0.70 eV, against a bar of 0.35 and 1.42 for predicting no change", "least_change_taken_as_resolved": "0.95 eV"}}}, "known_limit": "Our DFT code often warns that a k-mesh, which is shifted off Γ, lacks the crystal's symmetry. For 107 bulk crystals with that warning, the HSE06 gaps were within 0.1 eV of VASP's. Its effect on the slabs is untested.", "warnings": ["Nothing tests how far the two crystals would react in time, or whether this interface could be grown. Other faces, endings or oxygen contents can give very different values."], "caution": "Some of these results are doubtful; see the notes after them.", "substrate": {"formula": "AlAs", "space_group": "F-43m", "lattice_lengths_A": [5.667, 5.667, 5.667], "face": "(110)", "cells_in_the_ending": 1, "outer_planes_before_relaxing": "AlAs, AlAs at 2.0 Å", "on_the_relaxed_bare_face": "each element's outermost atom lies at a depth of 0.0 Å for As and 0.7 Å for Al", "hse06_gap_eV": 1.98, "r2scan_rvv10_gap_without_spin_orbit_coupling_eV": 1.76, "spin_orbit_coupling_included": true, "bare_ionisation_energy_eV": 5.74, "bare_electron_affinity_eV": 3.76}, "film": {"formula": "CaH2", "space_group": "Pnma", "lattice_lengths_A": [5.885, 3.543, 6.763], "face": "(011)", "cells_in_the_ending": 1, "outer_planes_before_relaxing": "H₂, Ca₂H₂ at 0.8 Å, Ca₂H₂ at 1.8 Å, H₂ at 2.7 Å", "on_the_relaxed_bare_face": "each element's outermost atom lies at a depth of 0.0 Å for H and 0.8 Å for Ca", "note": "The lattice lengths are the unstrained crystal's, and the bare levels the strained film's.", "hse06_gap_eV": 4.13, "r2scan_rvv10_gap_without_spin_orbit_coupling_eV": 3.54, "spin_orbit_coupling_included": false, "bare_ionisation_energy_eV": 5.72, "bare_electron_affinity_eV": 1.59}, "fit": "1 cell of CaH₂(011) on 2 of AlAs(110), with [100] along [001], in 45.4 Å² and 108 atoms; the film is strained by +5.0% and −3.7% in the plane and −0.3% along its normal", "values": {"valence_offset_eV": -1.7, "conduction_offset_eV": 0.45, "work_of_separation_J_per_m2": 1.62, "shortest_distance_across_A": 1.71, "interface_dipole_eV": -1.72, "alignment": "straddling (type I), with the lower conduction edge in AlAs and the higher valence edge in AlAs"}, "standard_errors": {}, "definitions": {"valence_offset_eV": "The film's valence edge less the substrate's.", "conduction_offset_eV": "The film's conduction edge less the substrate's.", "work_of_separation_J_per_m2": "The energy to part the interface into two relaxed slabs, with the film still strained.", "shortest_distance_across_A": "The shortest distance between an atom of the substrate and one of the film.", "interface_dipole_eV": "How far joining raises the film's levels against the substrate's, from where a common vacuum level puts them."}, "search": ["the learned potential PET-MAD, with D3's dispersion, relaxed 32 placings, and has a work of separation of 1.62 J/m² for this one", "AlAs ends, before relaxing and in one cell of its face, in AlAs, AlAs at 2.0 Å", "CaH₂ ends, before relaxing and in one cell of its face, in H₂, Ca₂H₂ at 0.8 Å, Ca₂H₂ at 1.8 Å, H₂ at 2.7 Å"], "other_endings": [], "bonding": "shortest distance across 1.71 Å (H–Al, the film's atom first); contacts within 1.17 times their covalent radii and 0.7 Å of both atoms' shortest: H–Al 4.4 per nm² at 1.71–1.74 Å, Ca–As 13.2 per nm² at 2.97–3.12 Å", "structure": {"cell_A": [[0.0, 5.667, 0.0], [-8.015, 0.0, 0.0], [0.0, 0.0, 50.4]], "symbols": "Al As Al As Al As Al As Al As Al As Al As Al As Al As Al As Al As Al As Al As Al As Al As Al As Al As Al As H H H H Ca Ca Ca Ca H H H H H H H H Ca Ca Ca Ca H H H H H H H H Ca Ca Ca Ca H H H H H H H H Ca Ca Ca Ca H H H H H H H H Ca Ca Ca Ca H H H H H H H H Ca Ca Ca Ca H H H H", "substrate_atoms": 36, "positions_from_the_learned_potential_A": [[-4.01, 5.24, 8.26], [-2.01, 4.08, 7.58], [-2.0, 2.85, 9.71], [-4.01, 1.43, 9.82], [-4.01, 5.65, 11.82], [-2.0, 4.22, 11.78], [-2.0, 2.83, 13.81], [-4.01, 1.42, 13.81], [-4.01, 0.0, 15.81], [-2.0, 4.25, 15.81], [-2.0, 2.83, 17.81], [-4.01, 1.42, 17.81], [-4.01, 5.66, 19.8], [-2.0, 4.26, 19.79], [-1.95, 2.83, 21.77], [-4.0, 1.47, 21.78], [-3.99, 5.52, 23.58], [-1.98, 4.2, 23.76], [-0.0, 5.24, 8.26], [-6.01, 4.08, 7.58], [-6.01, 2.85, 9.71], [-0.0, 1.43, 9.82], [-8.01, 5.65, 11.82], [-6.01, 4.22, 11.78], [-6.01, 2.83, 13.81], [0.0, 1.42, 13.81], [0.0, 0.0, 15.81], [-6.01, 4.25, 15.81], [-6.01, 2.83, 17.81], [-8.01, 1.42, 17.81], [-8.01, 0.01, 19.83], [-6.01, 4.25, 19.82], [-6.04, 2.84, 21.83], [-8.01, 1.38, 21.85], [-0.03, 0.15, 24.04], [-5.97, 4.18, 23.85], [-0.91, 0.86, 42.82], [-4.92, 4.68, 42.81], [-6.71, 2.32, 42.28], [-2.7, 3.21, 42.29], [-2.81, 5.49, 42.03], [-6.82, 0.04, 42.03], [-0.74, 2.63, 41.3], [-4.74, 2.9, 41.31], [-4.78, 0.7, 41.14], [-0.78, 4.82, 41.14], [-2.29, 1.32, 40.23], [-6.3, 4.2, 40.23], [-7.31, 1.18, 39.91], [-3.31, 4.35, 39.91], [-4.85, 2.25, 39.11], [-0.84, 3.28, 39.11], [-1.03, 5.52, 38.95], [-5.04, 0.02, 38.95], [-6.84, 2.81, 38.17], [-2.83, 2.72, 38.17], [-3.04, 0.49, 37.97], [-7.04, 5.04, 37.97], [-0.55, 1.49, 37.22], [-4.56, 4.04, 37.21], [-5.52, 1.2, 36.78], [-1.52, 4.32, 36.78], [-3.06, 2.19, 36.0], [-7.06, 3.33, 35.99], [-7.31, 5.57, 35.83], [-3.29, 5.63, 35.83], [-5.06, 2.8, 35.04], [-1.06, 2.74, 35.04], [-1.29, 0.5, 34.87], [-5.3, 5.04, 34.87], [-6.84, 1.49, 34.09], [-2.84, 4.04, 34.09], [-3.8, 1.2, 33.65], [-7.81, 4.32, 33.65], [-1.33, 2.19, 32.87], [-5.34, 3.33, 32.87], [-5.58, 5.57, 32.7], [-1.57, 5.63, 32.7], [-3.33, 2.8, 31.91], [-7.35, 2.74, 31.91], [-7.58, 0.5, 31.74], [-3.58, 5.04, 31.75], [-5.11, 1.49, 30.96], [-1.11, 4.04, 30.96], [-2.07, 1.2, 30.53], [-6.08, 4.32, 30.53], [-7.59, 2.2, 29.76], [-3.61, 3.33, 29.72], [-3.81, 5.58, 29.59], [-7.81, 5.63, 29.59], [-1.57, 2.79, 28.82], [-5.61, 2.74, 28.79], [-5.8, 0.5, 28.64], [-1.8, 5.03, 28.66], [-3.37, 1.45, 27.74], [-7.34, 4.05, 27.85], [-0.26, 1.22, 27.49], [-4.25, 4.39, 27.3], [-6.89, 1.16, 24.79], [-1.86, 3.3, 26.71], [-2.0, 5.55, 26.51], [-6.07, 0.01, 26.49], [-7.92, 2.85, 25.68], [-3.83, 2.77, 25.62], [-3.97, 0.59, 25.16], [-0.02, 5.09, 25.7], [-1.23, 1.22, 24.89], [-5.78, 2.24, 26.64]], "relaxed_positions_A": [[-4.01, 5.24, 8.26], [-2.01, 4.08, 7.58], [-2.0, 2.85, 9.71], [-4.01, 1.43, 9.82], [-4.01, 5.65, 11.82], [-2.0, 4.22, 11.78], [-2.0, 2.83, 13.81], [-4.01, 1.42, 13.81], [-4.01, 0.0, 15.81], [-2.0, 4.25, 15.81], [-2.0, 2.83, 17.81], [-4.01, 1.42, 17.81], [-4.01, 5.66, 19.8], [-2.0, 4.26, 19.8], [-1.95, 2.82, 21.77], [-4.01, 1.47, 21.78], [-4.0, 5.52, 23.57], [-1.98, 4.2, 23.76], [-0.0, 5.24, 8.26], [-6.01, 4.08, 7.58], [-6.01, 2.85, 9.71], [-0.0, 1.43, 9.82], [-8.01, 5.65, 11.82], [-6.01, 4.22, 11.78], [-6.01, 2.83, 13.81], [0.0, 1.42, 13.81], [0.0, 0.0, 15.81], [-6.01, 4.25, 15.81], [-6.01, 2.83, 17.81], [-8.01, 1.42, 17.81], [-8.01, 0.01, 19.83], [-6.02, 4.25, 19.82], [-6.05, 2.83, 21.82], [-8.01, 1.37, 21.87], [-0.04, 0.14, 24.06], [-5.98, 4.17, 23.85], [-0.89, 0.86, 42.83], [-4.9, 4.68, 42.82], [-6.69, 2.32, 42.29], [-2.68, 3.21, 42.3], [-2.79, 5.5, 42.04], [-6.8, 0.04, 42.04], [-0.72, 2.63, 41.31], [-4.72, 2.9, 41.32], [-4.76, 0.7, 41.15], [-0.75, 4.82, 41.15], [-2.27, 1.33, 40.24], [-6.28, 4.2, 40.24], [-7.29, 1.18, 39.92], [-3.28, 4.35, 39.92], [-4.83, 2.25, 39.12], [-0.82, 3.28, 39.12], [-1.01, 5.52, 38.96], [-5.02, 0.02, 38.96], [-6.82, 2.81, 38.18], [-2.81, 2.72, 38.18], [-3.01, 0.49, 37.98], [-7.02, 5.04, 37.98], [-0.53, 1.49, 37.23], [-4.54, 4.04, 37.22], [-5.5, 1.21, 36.79], [-1.5, 4.32, 36.79], [-3.04, 2.19, 36.01], [-7.04, 3.33, 36.0], [-7.28, 5.57, 35.84], [-3.27, 5.63, 35.84], [-5.04, 2.8, 35.05], [-1.04, 2.74, 35.05], [-1.27, 0.5, 34.88], [-5.28, 5.04, 34.88], [-6.82, 1.49, 34.1], [-2.81, 4.04, 34.1], [-3.78, 1.21, 33.66], [-7.79, 4.32, 33.66], [-1.31, 2.19, 32.88], [-5.32, 3.33, 32.88], [-5.56, 5.57, 32.71], [-1.55, 5.63, 32.71], [-3.31, 2.8, 31.92], [-7.32, 2.74, 31.92], [-7.56, 0.5, 31.75], [-3.56, 5.04, 31.76], [-5.09, 1.49, 30.97], [-1.09, 4.04, 30.97], [-2.05, 1.21, 30.54], [-6.06, 4.32, 30.54], [-7.59, 2.2, 29.77], [-3.6, 3.33, 29.72], [-3.8, 5.57, 29.59], [-7.8, 5.64, 29.59], [-1.57, 2.79, 28.82], [-5.61, 2.74, 28.78], [-5.79, 0.5, 28.65], [-1.79, 5.03, 28.67], [-3.37, 1.45, 27.76], [-7.34, 4.05, 27.88], [-0.27, 1.22, 27.52], [-4.24, 4.41, 27.3], [-6.89, 1.17, 24.78], [-1.87, 3.3, 26.71], [-2.01, 5.55, 26.52], [-6.06, 0.01, 26.49], [-7.93, 2.85, 25.68], [-3.82, 2.77, 25.6], [-3.98, 0.59, 25.15], [-0.02, 5.08, 25.74], [-1.26, 1.23, 24.89], [-5.79, 2.23, 26.62]], "largest_force_eV_per_A": 0.039}, "notes_on_the_results": {"warnings": ["The joined cell has rearranged, moving an atom of H in CaH₂ by 2.6 Å, and another search could end elsewhere.", "The crystals have begun to react or mix, and the values include that. These atoms have lost at least half of their shortest bonds to their own crystal, and are bonded to the other: 1 H of CaH₂ (from Ca to Al)."]}, "run_times": ["structure search with the learned potential PET-MAD and D3 (108 atoms): 223 s on 16 vCPUs (AMD EPYC).", "r²SCAN+rVV10 potentials and edges of a bulk crystal in our DFT code, 2 runs (2 to 12 atoms): 4 s each on 16 vCPUs (AMD EPYC).", "HSE06 band edges of a bulk crystal in our DFT code, 2 runs (2 to 12 atoms): 5 to 6 s each on 16 vCPUs (AMD EPYC).", "r²SCAN+rVV10 relaxation of a slab in our DFT code, 3 runs (36 to 108 atoms): 32 to 211 s each on 16 vCPUs (Intel Xeon).", "r²SCAN+rVV10 single point of a slab in our DFT code, 3 runs (36 to 108 atoms): 42 to 119 s each on 16 vCPUs (Intel Xeon)."]}